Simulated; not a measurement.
{"subject": "Segregation of Hf to the Σ13 (431)[-111] symmetric tilt boundary of Mo (bcc)", "series": ["Guests at the Σ13 (431)[-111] symmetric tilt boundary of Mo (bcc), in which the guest changes", "Hf at the grain boundaries of Mo (bcc), in which the boundary changes", "Hf at the Σ13 (431)[-111] symmetric tilt boundary of bcc metals, in which the host changes"], "method": "Plane-wave PAW r²SCAN, at a cutoff of 450 eV, with no spin–orbit coupling, zero-point energy or entropy. The periodic cell has 160 sites and one guest for every 1.01 nm² of the boundary, 10.3 Å from its images. Its size is fixed, and its second boundary, whose atoms are held, is 12.6 Å away. The learned potential PET-MAD proposed forms at the boundary from 21 starts. r²SCAN relaxed 6 of those forms, mostly the likeliest to be lowest. The perfect crystal, in a cell of 128 sites, was searched likewise. The starts had the guest both on sites and in holes, and an atom that it replaces goes to the perfect crystal. A guest beside a vacancy wasn't tried, and a large one may lie lower there. Relaxations ran to 0.015 eV/Å, looser than the program's default, on 4 k-points with a Gaussian smearing of 0.25 eV. Each energy is a single point on 24 k-points, at a smearing of 0.15 eV, with a search for lower electronic states, extrapolated to no smearing. In those the program solves a few k-points and interpolates to the rest, which isn't its default, and the search's trials take a coarser mesh. The other cells' meshes are about as dense. The other methods are such single points on r²SCAN's lowest structures, scaled to their own volume of Mo: PBEsol (300 eV, lengths × 0.9932) and RPBE (300 eV, lengths × 1.008). Neighbours are an element's atoms up to 1.25 times as far as its nearest. A segregation energy is a form's energy less that of the guest's lowest form in the perfect crystal, so a negative one means that the boundary binds it. Whether the guest would dissolve or precipitate isn't tested.", "known_errors": "In our tests on 14 cases in metals, twice the area moved the lowest segregation energy by 0.04 eV on average (6% of the mean size, and at most 0.20 eV), and the change in the work of separation by 0.05 eV on average (5% of the mean size, and at most 0.39 eV). Harder searches on other potentials found a form over 0.05 eV lower, in the bulk or at the boundary, in none of 40 random cases, and on the faces in 1 of 40.", "lab_check": "This sort missed its lab check, of segregation energies in metals. Differences between guests' enthalpies in one metal were off by 0.43 eV, or 139% of their measured size. The median of three of our higher-energy boundaries stood for a polycrystal. Ours is the lowest site's energy at 0 K, while a measurement is made hot, and averages over many sites.", "clean_boundary": {"method": "r²SCAN", "crystal": "bcc", "sigma": 13, "disorientation_deg": 27.8, "energy_J_m2": 1.931, "excess_volume_A": 0.25, "work_of_separation_J_m2": 4.53, "roomiest_hole_radius_A": 2.06, "roomiest_hole_radius_in_the_bulk_A": 1.76, "repeat_in_coincidence_cells": 1, "found_by": "A search of 2,399 trials on interatomic potentials, ranked by the learned PET-MAD, varied the grains' slide, the boundary's number of atoms and its repeat, at the crystal's composition. r²SCAN relaxed the lowest candidates, and this is the lowest of those that ended soundly, or the simplest that ties with it."}, "in_the_perfect_crystal": [{"form": "in place of Mo", "r²SCAN": {"site_without_the_guest": {"neighbours": "14 Mo at a mean 2.91 Å", "Voronoi_volume_A3": 15.6}, "guest_to_neighbours_A": {"Mo": [2.78, 2.78, 2.78, 2.78, 2.78, 2.78, 2.78, 2.78, 3.16, 3.16, 3.16, 3.16, 3.16, 3.16]}, "guest_Voronoi_volume_A3": 16.3, "largest_move_of_the_host_A": 0.05, "guest_Bader_charge_e": 1.18}}], "at_the_boundary": [{"form": "in place of Mo, 0.9 Å from the plane (the roomiest site)", "such_places_per_nm2": 7.9, "r²SCAN": {"site_without_the_guest": {"neighbours": "12 Mo at a mean 2.95 Å", "Voronoi_volume_A3": 17.7}, "guest_to_neighbours_A": {"Mo": [2.78, 2.8, 2.85, 2.94, 2.94, 2.95, 2.95, 3.06, 3.13, 3.19, 3.31, 3.32, 3.35, 3.45, 3.45]}, "guest_Voronoi_volume_A3": 18.8, "largest_move_of_the_host_A": 0.15, "guest_Bader_charge_e": 1.31, "segregation_energy_eV": -0.74}}, {"form": "in place of Mo, 3.5 Å from the plane", "such_places_per_nm2": 7.9, "r²SCAN": {"site_without_the_guest": {"neighbours": "14 Mo at a mean 2.92 Å", "Voronoi_volume_A3": 15.9}, "guest_to_neighbours_A": {"Mo": [2.72, 2.77, 2.78, 2.8, 2.81, 2.82, 2.83, 2.91, 3.08, 3.14, 3.17, 3.18, 3.21, 3.23]}, "guest_Voronoi_volume_A3": 16.7, "largest_move_of_the_host_A": 0.11, "guest_Bader_charge_e": 1.2, "segregation_energy_eV": 0.09}}, {"form": "in place of Mo, 1.7 Å from the plane", "such_places_per_nm2": 7.9, "r²SCAN": {"site_without_the_guest": {"neighbours": "9 Mo at a mean 2.78 Å", "Voronoi_volume_A3": 16.4}, "guest_to_neighbours_A": {"Mo": [2.55, 2.75, 2.76, 2.77, 2.8, 2.87, 2.91, 3.0, 3.12, 3.14]}, "guest_Voronoi_volume_A3": 17.3, "largest_move_of_the_host_A": 0.12, "guest_Bader_charge_e": 1.13, "segregation_energy_eV": 0.1}}, {"form": "in place of Mo, 2.9 Å from the plane", "such_places_per_nm2": 7.9, "r²SCAN": {"site_without_the_guest": {"neighbours": "14 Mo at a mean 2.90 Å", "Voronoi_volume_A3": 15.5}, "guest_to_neighbours_A": {"Mo": [2.73, 2.74, 2.76, 2.77, 2.78, 2.79, 2.81, 2.84, 3.01, 3.13, 3.14, 3.18, 3.19, 3.19]}, "guest_Voronoi_volume_A3": 16.2, "largest_move_of_the_host_A": 0.08, "guest_Bader_charge_e": 1.17, "segregation_energy_eV": 0.15}}, {"form": "in place of Mo, 2.3 Å from the plane", "such_places_per_nm2": 7.9, "r²SCAN": {"site_without_the_guest": {"neighbours": "11 Mo at a mean 2.84 Å", "Voronoi_volume_A3": 16.2}, "guest_to_neighbours_A": {"Mo": [2.62, 2.76, 2.78, 2.78, 2.78, 2.85, 2.85, 3.0, 3.08, 3.19, 3.21, 3.23, 3.24]}, "guest_Voronoi_volume_A3": 17.3, "largest_move_of_the_host_A": 0.14, "guest_Bader_charge_e": 1.15, "segregation_energy_eV": 0.17}}, {"form": "in place of Mo, 0.6 Å from the plane (the tightest site)", "such_places_per_nm2": 7.9, "r²SCAN": {"site_without_the_guest": {"neighbours": "10 Mo at a mean 2.78 Å", "Voronoi_volume_A3": 15.5}, "guest_to_neighbours_A": {"Mo": [2.56, 2.64, 2.75, 2.78, 2.78, 2.79, 2.93, 3.02, 3.04, 3.13, 3.15]}, "guest_Voronoi_volume_A3": 16.7, "largest_move_of_the_host_A": 0.17, "guest_Bader_charge_e": 0.93, "segregation_energy_eV": 0.63}}], "lowest_form": {"segregation_energy_eV": {"r²SCAN": -0.74, "PBEsol": -0.7, "RPBE": -0.71}, "agreement": "The methods agree on the sign. In r²SCAN, PBEsol and RPBE the boundary binds the guest. They span 0.04 eV, or 5% of the largest."}, "cohesion": {"method": "The cell is parted at the weakest cut that was found for the clean boundary (others may be as weak) by 13 Å of vacuum, with a dipole correction, and relaxed. The change in the work of separation is the guest's energy on the faces less that in its lowest form at the boundary (Rice and Wang's measure), so a positive one strengthens it and a negative one embrittles it. This is ideal brittle parting, with no plasticity, and it matters only as far as the guest gathers there. r²SCAN relaxed 3 of the potential's forms on the faces.", "lab_check": "This sort passed its lab check, of the sign of a guest's effect on cohesion in metals. Most of those measurements are loose, and the size of the change is unchecked.", "with_the_guest_in_its_lowest_form_on_or_just_under_either_face": {"form": "in place of Mo, 0.2 Å beneath the outermost plane of a face", "r²SCAN": {"site_without_the_guest": {"neighbours": "10 Mo at a mean 2.85 Å"}, "guest_to_neighbours_A": {"Mo": [2.79, 2.82, 2.82, 2.83, 2.86, 2.91, 3.1, 3.15, 3.22, 3.25]}, "largest_move_of_the_host_A": 0.16, "guest_Bader_charge_e": 1.05, "change_in_work_function_eV": -0.04, "segregation_energy_eV": -0.66}, "change_in_work_of_separation_eV_per_guest": {"r²SCAN": 0.08, "PBEsol": 0.01, "RPBE": 0.08}, "at_this_coverage": {"r²SCAN": {"J_m2": 0.01, "percent_of_the_clean_work": 0.3}}, "agreement": "In r²SCAN and RPBE it raises the work of separation of the boundary. In PBEsol the value is within 0.05 eV of zero. They span 0.07 eV, or 88% of the largest."}, "with_the_guest_left_where_that_cut_finds_it": "the same form"}, "structure": {"about": "The lowest form at the boundary, relaxed in r²SCAN, in Å, from the guest outwards. The boundary is normal to z.", "cell": [[10.915, 0.0, 0.0], [-4.548, 9.276, 0.0], [0.0, 0.0, 25.211]], "atoms": "Hf 0.00 0.00 0.00; Mo -0.85 2.65 0.09; Mo 2.79 0.01 -0.14; Mo -2.84 -0.02 -0.15; Mo -1.34 -2.24 1.36; Mo 0.89 1.69 -2.24; Mo 1.41 -2.23 1.32; Mo 0.75 -2.66 -1.04; Mo -1.00 -0.79 -2.78; Mo -0.55 -0.49 3.05; Mo 1.90 2.56 0.08; Mo 1.18 1.94 2.41; Mo -1.83 1.66 -2.22; Mo 1.73 -0.78 -2.75; Mo -1.98 -2.63 -1.02; Mo -1.53 1.94 2.40; Mo 2.18 -0.48 3.00; Mo -3.57 2.53 0.08; Mo -3.26 -0.47 3.03; Mo 3.48 -2.64 -1.03; Mo -0.03 4.24 -1.66; Mo 3.62 1.67 -2.24; Mo -3.72 -0.79 -2.76; Mo 0.39 -3.02 3.67; Mo -0.04 0.97 -4.67; Mo -0.06 -3.29 -3.47; Mo -4.05 -2.17 1.33; Mo 4.14 -2.18 1.32; Mo 0.36 4.57 1.66; Mo 3.91 1.93 2.41; Mo 0.36 1.29 4.86; Mo -4.27 1.93 2.41; Mo 2.71 4.23 -1.64; Mo -2.35 -3.03 3.67; Mo 4.47 -0.79 -2.76; Mo -2.78 4.23 -1.65; Mo -4.57 1.67 -2.24; Mo -2.39 4.57 1.66; Mo 5.42 -0.02 -0.19; Mo -0.97 3.48 -4.08; Mo 2.67 -3.29 -3.47; Mo 2.69 0.97 -4.68; Mo -2.78 0.98 -4.68; Mo -2.79 -3.30 -3.47; Mo 0.84 -1.52 -5.27; Mo -2.37 1.30 4.86; Mo 1.76 3.47 -4.07; Mo -0.57 3.80 4.17; Mo 3.12 -3.01 3.67; Mo 3.07 4.55 1.65; Mo 1.28 -1.20 5.48; Mo 4.92 -0.47 3.02; Mo -1.89 -1.51 -5.26; Mo -1.45 -1.20 5.48; Mo 3.09 1.29 4.86; Mo 2.16 3.79 4.17; Mo -3.69 3.48 -4.07; Mo -3.29 3.79 4.18; Mo 3.56 -1.51 -5.27; Mo -6.27 2.54 0.09; Mo 6.20 -2.64 -1.02; Mo 4.00 -1.20 5.48; Mo -4.18 -1.20 5.48; Mo -5.11 4.53 1.66; Mo -5.50 4.23 -1.64; Mo 0.83 2.75 -6.53; Mo -0.53 -3.71 6.09; Mo -5.10 1.29 4.86; Mo -4.62 -1.51 -5.27; Mo -0.98 0.25 -7.13; Mo 5.40 -3.29 -3.47; Mo -0.96 -4.03 -5.94; Mo -5.50 0.97 -4.68; Mo -1.90 2.76 -6.53; Mo 1.75 0.25 -7.13; Mo -0.53 0.57 7.34; Mo 1.77 -4.03 -5.94; Mo 1.26 3.08 6.68; Mo 2.20 -3.70 6.09; Mo -1.46 3.08 6.68; Mo 5.84 -3.01 3.66; Mo 2.20 0.57 7.34; Mo -3.26 -3.71 6.09; Mo 3.55 2.76 -6.53; Mo -3.71 0.25 -7.13; Mo -3.26 0.58 7.34; Mo -0.07 -2.25 -7.74; Mo 0.35 -1.91 7.94; Mo -6.02 3.79 4.18; Mo -6.42 3.48 -4.08; Mo 4.48 0.25 -7.13; Mo -4.19 3.08 6.68; Mo -4.63 2.76 -6.53; Mo 4.50 -4.03 -5.94; Mo 2.66 -2.26 -7.75; Mo -2.38 -1.91 7.94; Mo -2.80 -2.26 -7.75; Mo 4.93 -3.71 6.09; Mo 3.08 -1.91 7.94; Mo 4.93 0.58 7.34; Mo -0.10 2.06 -8.96; Mo 0.38 2.36 9.15; Mo 2.63 2.06 -8.96; Mo -2.83 2.06 -8.96; Mo 0.82 -0.50 -9.58; Mo -0.96 4.52 -8.45; Mo 1.28 -4.41 8.54; Mo 5.39 -2.25 -7.75; Mo -1.45 -4.41 8.54; Mo -2.35 2.36 9.15; Mo 1.77 4.52 -8.45; Mo -1.91 -0.50 -9.58; Mo 1.31 -0.14 9.86; Mo 3.10 2.36 9.15; Mo -1.42 -0.14 9.86; Mo 5.81 -1.91 7.93; Mo -6.92 3.08 6.68; Mo 7.23 -4.03 -5.94; Mo 3.55 -0.50 -9.58; Mo -3.69 4.52 -8.45; Mo 4.01 -4.41 8.54; Mo -0.89 -2.91 -10.19; Mo 4.03 -0.14 9.86; Mo -4.64 -0.50 -9.58; Mo -4.15 -0.14 9.86; Mo -0.56 -2.60 10.37; Mo -5.08 2.36 9.15; Mo -5.56 2.06 -8.96; Mo 1.84 -2.91 -10.19; Mo 2.16 -2.59 10.37; Mo -3.29 -2.60 10.37; Mo -3.61 -2.91 -10.19; Mo -1.12 1.20 -11.29; Mo 1.61 1.20 -11.29; Mo -6.41 4.52 -8.45; Mo 4.57 -2.91 -10.19; Mo 0.84 3.74 -11.01; Mo -0.43 1.73 11.59; Mo 6.73 -4.41 8.54; Mo 4.89 -2.59 10.37; Mo -1.89 3.74 -11.01; Mo 1.27 4.13 10.98; Mo -1.46 4.13 10.98; Mo 2.30 1.73 11.59; Mo -3.85 1.20 -11.29; Mo -3.16 1.73 11.59; Mo 4.34 1.20 -11.29; Mo 3.57 3.74 -11.01; Mo 0.39 -0.90 12.41; Mo -4.19 4.13 10.98; Mo -4.62 3.74 -11.01; Mo -2.34 -0.90 12.41; Mo 3.11 -0.90 12.41; Mo 1.15 -3.44 -12.52; Mo -1.58 -3.44 -12.52; Mo -5.89 1.73 11.59; Mo 3.88 -3.44 -12.52; Mo -6.92 4.13 10.98; Mo 5.84 -0.90 12.41; Mo 6.61 -3.44 -12.52"}, "run_times": ["relaxations with the learned potential PET-MAD, which propose the guest's sites, 3 runs (128 to 160 atoms): 59 to 219 s each on 16 vCPUs (AMD EPYC, Intel Xeon).", "r²SCAN relaxation, 12 runs (128 to 160 atoms): 177 to 2,792 s each on 8 vCPUs (AMD EPYC, AMD EPYC 9755, Intel Xeon).", "r²SCAN single point, with a search for lower electronic states, in the DFT code, 8 runs (128 to 160 atoms): 340 to 3,852 s each on 16 vCPUs (AMD EPYC, AMD EPYC 9755, Intel Xeon).", "r²SCAN single point, with a search for lower electronic states, in the DFT code, 3 runs (128 to 160 atoms): 34 to 81 s each on one H100.", "PBEsol stresses of the perfect crystal, for its lattice, in the DFT code (1 atoms): 5 s on 16 vCPUs (AMD EPYC).", "PBEsol single point, with a search for lower electronic states, in the DFT code, 2 runs (128 to 160 atoms): 22 to 33 s each on one H100.", "PBEsol single point, with a search for lower electronic states, in the DFT code, 2 runs (128 to 160 atoms): 144 to 1,029 s each on 16 vCPUs (AMD EPYC, Intel Xeon).", "RPBE stresses of the perfect crystal, for its lattice, in the DFT code (1 atoms): 4 s on 16 vCPUs (AMD EPYC).", "RPBE single point, with a search for lower electronic states, in the DFT code, 2 runs (128 to 160 atoms): 16 to 34 s each on one H100.", "RPBE single point, with a search for lower electronic states, in the DFT code, 2 runs (128 to 160 atoms): 100 to 427 s each on 16 vCPUs (AMD EPYC).", "PBEsol single point, with a search for lower electronic states, in the DFT code, 2 runs (160 atoms): 20 to 32 s each on one H200.", "RPBE single point, with a search for lower electronic states, in the DFT code, 2 runs (160 atoms): 21 to 28 s each on one H200.", "r²SCAN relaxation, 5 runs (160 atoms): 354 to 1,469 s each on 16 vCPUs (AMD EPYC, Intel Xeon).", "r²SCAN single point, with a search for lower electronic states, in the DFT code (160 atoms): 69 s on one H200."]}